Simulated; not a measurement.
{"material": "Pnma Ni₂Si(001) on R-3 MnTiO₃(10-14)", "family": "metals on semiconductors and insulators", "design": {"substrate": "MnTiO3", "film": "Ni2Si", "fit": 1}, "method": "One abrupt interface between two stoichiometric slabs in vacuum, at 0 K, with the film strained to the substrate. Indices are on the axes of each space group's standard setting. Each crystal was relaxed beforehand in r²SCAN+rVV10 in VASP. The learned potential PET-MAD ranked its faces and endings, and with D3 chose the arrangement, and but for magnetic metals and some other magnets set the film's thinning and inner displacements and each slab's far face, which DFT holds as they are. r²SCAN+rVV10 in our DFT code (PAW, 480 eV, dipole correction) relaxed up to 6 Å on each side of the interface, and the same atoms of each slab alone, for up to three pairs of endings. The values are those of the pair with the highest work of separation less the cost of its two cuts, which is the potential's less what the bare slabs gain in DFT. Band edges are those of the unstrained bulk crystals in HSE06, plus any spin–orbit shift from r²SCAN in VASP, lined up by the atoms' potentials in each slab's middle, and followed to the interface along any field there.", "check_against_measurements": {"summary": "The barriers were compared with published measurements on 249 pairs, whatever face was measured and with a pair's two barriers related by its measured gap, and were 0.45 eV off for electrons and 0.53 for holes (root mean square), with the largest misses on wide gaps. Their differences between two substrates under one metal beat predicting none, though for electrons only narrowly without the gaps of over 5 eV, but those between two metals on one substrate didn't: they were 0.44 eV off against 0.38, though 70% of those measured at 0.2 eV or more had the right sign. The works were compared with those of 62 pairs, mostly from liquid drops on ceramics or glass and then raised by 28% (the median by which the solid metals' calculated surface energies exceed their liquids' measured surface tensions), and were 0.76 J/m² too high on average, most of all on nitrides, SiC and diamond, and their differences were worse than predicting none (1.04 against 0.54 J/m²). The dipole is unchecked. Where two metals' barriers were calculated to differ by 0.65 eV or more, the measured difference was typically a third of that, so a ranking of metals is the calculation's, and may not hold in real contacts. The 25 electron barriers that were calculated at 0.6 eV or less, with 1.5 eV or more for holes, were 0.5 eV too low on average. About a fifth of the library was added after this comparison: most of its magnets, ordered alloys and semimetals, every crystal of over 24 atoms, and those with Pr, Nd or a noble gas. Eleven electron barriers with those metals, seven of them Cr's, were then 0.77 eV off, or 0.43 without Cr on BN, which was 2.2 eV too low. Three more were stopped unfinished.", "properties": {"electron barrier": {"bar": "missed, with an error in a change of substrate of 0.63 eV, against a bar of 0.40 and 1.31 for predicting no change", "least_change_taken_as_resolved": "0.65 eV"}, "hole barrier": {"bar": "missed, with an error in a change of substrate of 0.80 eV, against a bar of 0.40 and 1.71 for predicting no change", "least_change_taken_as_resolved": "0.8 eV"}}, "failed": {"a barrier's change between two metals on one substrate": "an error of 0.44 eV, against a bar of 0.40 and 0.38 for predicting no change", "work of separation": "an error in a change of 1.04 J/m², against a bar of 0.45 and 0.54 for predicting no change"}}, "known_limit": "Against measurements of liquid metals on crystals with a gap, this method's works of separation did worse than predicting no change. They are those of ideal, clean faces, and can be many times the measured ones, above all on diamond, SiC and nitrides. Our DFT code often warns that a k-mesh, which is shifted off Γ, lacks the crystal's symmetry. For 107 bulk crystals with that warning, the HSE06 gaps were within 0.1 eV of VASP's. Its effect on the slabs is untested.", "warnings": ["HSE06 can miss a magnet's gap by over 1 eV. It makes those of iron(III)'s and chromium(III)'s oxides too wide, and those of manganese(II)'s compounds too narrow.", "Nothing tests how far the two crystals would react in time, or whether this interface could be grown. Other faces, endings or oxygen contents can give very different values."], "caution": "Some of these results are doubtful; see the notes after them.", "substrate": {"formula": "MnTiO3", "space_group": "R-3", "lattice_lengths_A": [5.113, 5.113, 14.144], "face": "(10-14)", "cells_in_the_ending": 1, "outer_planes_before_relaxing": "O, O₂ at 0.7 Å, MnTi at 1.0 Å, MnTi at 1.5 Å (the cut goes through a plane of O₂, and leaves it partly filled, with O)", "on_the_relaxed_bare_face": "each element's outermost atom lies at a depth of 0.0 Å for O, 0.9 Å for Ti and 1.0 Å for Mn", "space_group_note": "The group is that without the spins. The cell was relaxed in a magnetic order of lower symmetry.", "hse06_gap_eV": 3.36, "r2scan_rvv10_gap_without_spin_orbit_coupling_eV": 1.86, "spin_orbit_coupling_included": false, "bare_ionisation_energy_eV": 6.51, "bare_electron_affinity_eV": 3.15}, "film": {"formula": "Ni2Si", "space_group": "Pnma", "lattice_lengths_A": [4.913, 3.698, 6.996], "face": "(001)", "cells_in_the_ending": 1, "outer_planes_before_relaxing": "Ni, Si at 0.6 Å, Ni at 1.0 Å, Ni at 1.9 Å", "on_the_relaxed_bare_face": "each element's outermost atom lies at a depth of 0.0 Å for Ni and 0.4 Å for Si", "note": "The lattice lengths are the unstrained crystal's, and the bare levels the strained film's.", "bare_work_function_eV": 4.72}, "fit": "2 cells of Ni₂Si(001) on 1 of MnTiO₃(10-14), with [100] along [1-210], in 38.6 Å² and 118 atoms; the film is strained by +4.1% and +2.2% in the plane and −2.1% along its normal", "values": {"electron_barrier_eV": 1.3, "hole_barrier_eV": 2.05, "work_of_separation_J_per_m2": 1.57, "shortest_distance_across_A": 1.92, "interface_dipole_eV": 0.27}, "standard_errors": {"work_of_separation_J_per_m2": 0.04, "electron_barrier_eV": 0.2, "hole_barrier_eV": 0.2, "interface_dipole_eV": 0.28, "shortest_distance_across_A": 0.13}, "definitions": {"electron_barrier_eV": "The substrate's conduction edge less the Fermi level.", "hole_barrier_eV": "The Fermi level less the substrate's valence edge.", "work_of_separation_J_per_m2": "The energy to part the interface into two relaxed slabs, with the film still strained.", "shortest_distance_across_A": "The shortest distance between an atom of the substrate and one of the film.", "interface_dipole_eV": "How far joining raises the film's levels against the substrate's, from where a common vacuum level puts them.", "standard_errors": "Rough allowances for tied endings, a field in a slab, charge in r²SCAN's bands or a semimetal's gap on the k-mesh. They aren't statistical, and leave out the method's own error."}, "search": ["the learned potential PET-MAD, with D3's dispersion, relaxed 96 placings of 3 pairs of endings, and has a work of separation of 1.68 J/m² for this one", "MnTiO₃ ends, before relaxing and in one cell of its face, in O, O₂ at 0.7 Å, MnTi at 1.0 Å, MnTi at 1.5 Å (the cut goes through a plane of O₂, and leaves it partly filled, with O)", "Ni₂Si ends, before relaxing and in one cell of its face, in Ni, Si at 0.6 Å, Ni at 1.0 Å, Ni at 1.9 Å", "the potential has no spin, and was given Mg in place of Mn"], "other_endings": ["in the same DFT with Ni₂Si ending in Si, Ni at 0.4 Å, Ni at 1.2 Å, Si at 1.6 Å, which ranks 0.05 J/m² behind: electron barrier 0.90 eV, hole barrier 2.45 eV, dipole +0.84 eV and work of separation 1.65 J/m², with a bare work function of 4.89 eV for Ni₂Si and Si–O nearest across (its joined cell's furthest atom, of Si, moved 0.53 Å)", "in the same DFT with Ni₂Si ending in Ni, Si at 0.4 Å, Ni at 1.0 Å, Ni at 1.6 Å, which ranks 0.13 J/m² behind: electron barrier 1.00 eV, hole barrier 2.36 eV, dipole +0.42 eV and work of separation 1.58 J/m², with a bare work function of 4.57 eV for Ni₂Si and Si–O nearest across (its joined cell's furthest atom, of Ni, moved 0.37 Å)", "another pair of endings ties with the first, in this ranking or in the potential's alone, so its values could have come first"], "bonding": "shortest distance across 1.92 Å (Ni–O, the film's atom first); contacts within 1.17 times their covalent radii and 0.7 Å of both atoms' shortest: Ni–O 10.4 per nm² at 1.92–2.13 Å, Ni–Mn 2.6 per nm² at 2.69 Å, Si–Mn 2.6 per nm² at 2.83 Å, Si–Ti 2.6 per nm² at 2.97 Å", "magnetism": ["bulk MnTiO₃ is antiferromagnetic, with 4.4 µB on Mn, which came lowest from 8 collinear starts in VASP's r²SCAN before it was relaxed, though another nearly ties with it; longer and non-collinear orders weren't tried, and the real crystal's may differ", "in our DFT code's spheres, which differ from VASP's, its magnetic atoms nearest the interface have 3.8 to 4.0 µB on Mn, against 4.0 µB on Mn at the bare face; inside the slab they have 4.0 µB on Mn", "MnTiO₃'s cells are counted as magnetic ones, and its slab's moments needn't cancel", "with spins started as in the bulk, the joined cell has 0.0 µB, and its parts 0.0"], "moments_of_the_structures_atoms_bohr_magnetons": [0.01, -0.01, 0.01, -0.01, 3.87, -3.9, -0.0, -0.0, 0.02, -0.0, 0.02, 0.0, -0.02, 0.02, 3.94, -3.93, -0.02, -0.0, -0.0, -0.01, 0.0, -0.0, 0.0, 0.02, 4.02, -3.98, -0.02, -0.0, 0.0, -0.0, 0.0, -0.0, 0.0, 0.01, 4.04, -4.04, -0.01, -0.0, 0.0, -0.0, 0.0, -0.0, 0.0, 0.01, 4.03, -4.03, -0.01, -0.0, 0.0, -0.0, 0.0, -0.0, 0.0, 0.0, 4.0, -4.0, -0.01, 0.0, 0.0, -0.01, -0.0, -0.01, 0.01, -0.0, 4.0, -3.83, -0.0, -0.02, 0.01, -0.01, 0.0, 0.0, 0.0, 0.0, 0.0, 0.0, 0.0, 0.0, 0.0, -0.0, 0.0, -0.0, 0.0, -0.0, -0.01, -0.01, -0.0, -0.01, 0.02, 0.0, -0.01, -0.04, 0.01, -0.05, 0.0, 0.0, 0.0, 0.0, 0.0, 0.0, 0.0, 0.0, -0.0, -0.0, 0.0, 0.0, 0.0, 0.0, -0.0, -0.01, -0.0, -0.02, 0.0, 0.0, -0.0, -0.03, 0.0, -0.08], "structure": {"cell_A": [[5.113, 0.0, 0.0], [0.0, 7.555, 0.0], [0.0, 0.0, 46.08]], "symbols": "O O O Ti Mn Mn Ti O O O O O O Ti Mn Mn Ti O O O O O O Ti Mn Mn Ti O O O O O O Ti Mn Mn Ti O O O O O O Ti Mn Mn Ti O O O O O O Ti Mn Mn Ti O O O O O O Ti Mn Mn Ti O O O Ni Si Ni Ni Si Ni Ni Si Ni Ni Si Ni Ni Si Ni Ni Si Ni Ni Si Ni Ni Si Ni Ni Si Ni Ni Si Ni Ni Si Ni Ni Si Ni Ni Si Ni Ni Si Ni Ni Si Ni Ni Si Ni", "substrate_atoms": 70, "positions_from_the_learned_potential_A": [[1.53, 0.28, 6.88], [0.66, 5.16, 7.57], [4.29, 1.34, 7.54], [0.18, 6.93, 7.85], [0.11, 3.09, 8.0], [2.47, 4.79, 8.43], [2.66, 0.87, 8.16], [3.45, 6.57, 8.47], [1.96, 2.7, 8.53], [1.03, 7.47, 9.37], [4.1, 3.84, 9.48], [3.28, 1.13, 10.23], [1.7, 4.78, 10.29], [2.58, 2.81, 10.52], [2.58, 6.68, 10.54], [0.01, 0.62, 10.96], [0.01, 4.41, 10.97], [0.87, 2.48, 11.24], [4.42, 6.12, 11.26], [3.57, 3.41, 12.01], [1.56, 7.3, 12.18], [0.68, 4.62, 12.88], [4.24, 0.66, 12.92], [5.11, 6.35, 13.19], [5.11, 2.52, 13.25], [2.56, 4.11, 13.62], [2.56, 0.29, 13.68], [3.43, 5.97, 13.96], [1.88, 2.02, 14.0], [1.0, 6.89, 14.69], [4.11, 3.2, 14.95], [3.24, 0.52, 15.64], [1.68, 4.12, 15.68], [2.56, 2.25, 15.95], [2.56, 5.98, 16.01], [5.11, 0.02, 16.39], [5.11, 3.75, 16.45], [0.88, 1.88, 16.72], [4.43, 5.48, 16.76], [3.56, 2.8, 17.45], [1.56, 6.66, 17.71], [0.68, 3.98, 18.4], [4.24, 0.03, 18.44], [5.11, 5.71, 18.72], [5.11, 1.89, 18.78], [2.56, 3.48, 19.15], [2.56, 7.21, 19.21], [3.43, 5.34, 19.48], [1.88, 1.38, 19.52], [1.01, 6.27, 20.22], [4.1, 2.58, 20.4], [3.26, 7.45, 21.16], [1.7, 3.52, 21.16], [2.55, 1.59, 21.43], [2.56, 5.38, 21.43], [0.01, 6.93, 21.84], [5.11, 3.16, 21.85], [0.85, 1.25, 22.15], [4.43, 4.88, 22.15], [3.56, 2.18, 22.93], [1.53, 6.06, 23.04], [0.63, 3.34, 23.86], [4.26, 7.0, 23.87], [5.09, 5.11, 24.1], [5.1, 1.29, 24.07], [2.46, 2.87, 24.44], [2.5, 6.64, 24.54], [3.37, 4.68, 24.66], [1.83, 0.83, 24.78], [1.06, 5.69, 25.55], [0.03, 0.89, 39.2], [1.24, 2.78, 38.84], [3.58, 2.77, 38.46], [1.95, 0.88, 37.7], [4.14, 0.89, 37.24], [0.4, 2.77, 36.63], [2.95, 2.77, 36.01], [1.63, 0.88, 35.44], [4.47, 0.89, 35.04], [1.05, 2.76, 34.23], [3.87, 2.78, 33.87], [2.57, 0.89, 33.26], [0.01, 0.89, 32.59], [1.32, 2.78, 31.99], [3.6, 2.78, 31.65], [1.88, 0.89, 30.8], [4.19, 0.89, 30.46], [0.37, 2.79, 29.84], [2.94, 2.77, 29.24], [1.65, 0.88, 28.55], [4.5, 0.94, 28.22], [1.08, 2.79, 27.41], [3.89, 2.82, 27.07], [2.7, 0.99, 26.49], [0.03, 4.66, 39.2], [1.24, 6.55, 38.84], [3.58, 6.55, 38.46], [1.95, 4.66, 37.7], [4.14, 4.66, 37.24], [0.4, 6.55, 36.63], [2.95, 6.55, 36.01], [1.63, 4.66, 35.44], [4.47, 4.67, 35.04], [1.05, 6.54, 34.23], [3.87, 6.56, 33.87], [2.57, 4.67, 33.26], [0.01, 4.66, 32.59], [1.32, 6.56, 31.99], [3.62, 6.56, 31.65], [1.89, 4.67, 30.82], [4.19, 4.67, 30.46], [0.38, 6.56, 29.77], [2.91, 6.56, 29.3], [1.63, 4.67, 28.59], [4.49, 4.7, 28.22], [1.04, 6.57, 27.34], [3.78, 6.64, 27.19], [2.64, 4.71, 26.56]], "relaxed_positions_A": [[1.53, 0.28, 6.88], [0.66, 5.16, 7.57], [4.29, 1.34, 7.54], [0.18, 6.93, 7.85], [0.11, 3.09, 8.0], [2.47, 4.79, 8.43], [2.66, 0.87, 8.16], [3.45, 6.57, 8.47], [1.96, 2.7, 8.53], [1.03, 7.47, 9.37], [4.1, 3.84, 9.48], [3.28, 1.13, 10.23], [1.7, 4.78, 10.29], [2.58, 2.81, 10.52], [2.58, 6.68, 10.54], [0.01, 0.62, 10.96], [0.01, 4.41, 10.97], [0.87, 2.48, 11.24], [4.42, 6.12, 11.26], [3.57, 3.41, 12.01], [1.56, 7.3, 12.18], [0.68, 4.62, 12.88], [4.24, 0.66, 12.92], [5.11, 6.35, 13.19], [5.11, 2.52, 13.25], [2.56, 4.11, 13.62], [2.56, 0.29, 13.68], [3.43, 5.97, 13.96], [1.88, 2.02, 14.0], [1.0, 6.89, 14.69], [4.11, 3.2, 14.95], [3.24, 0.52, 15.64], [1.68, 4.12, 15.68], [2.56, 2.25, 15.95], [2.56, 5.98, 16.01], [5.11, 0.02, 16.39], [5.11, 3.75, 16.45], [0.88, 1.88, 16.72], [4.43, 5.48, 16.76], [3.56, 2.8, 17.45], [1.56, 6.66, 17.71], [0.68, 3.98, 18.4], [4.24, 0.03, 18.44], [5.11, 5.71, 18.72], [5.11, 1.89, 18.78], [2.56, 3.48, 19.15], [2.56, 7.21, 19.21], [3.43, 5.34, 19.48], [1.88, 1.38, 19.52], [1.0, 6.26, 20.2], [4.11, 2.57, 20.47], [3.24, 7.46, 21.15], [1.69, 3.49, 21.19], [2.55, 1.62, 21.48], [2.57, 5.33, 21.5], [-0.0, 6.99, 21.86], [5.12, 3.11, 21.95], [0.87, 1.27, 22.21], [4.46, 4.86, 22.21], [3.54, 2.18, 22.99], [1.53, 6.08, 23.1], [0.65, 3.36, 23.91], [4.24, 7.0, 23.93], [5.1, 5.12, 24.14], [5.02, 1.31, 24.37], [2.48, 2.84, 24.67], [2.5, 6.6, 24.6], [3.37, 4.7, 24.72], [1.84, 0.8, 24.86], [1.05, 5.68, 25.59], [0.04, 0.88, 39.25], [1.25, 2.76, 38.89], [3.59, 2.76, 38.51], [1.97, 0.87, 37.75], [4.15, 0.87, 37.29], [0.41, 2.76, 36.68], [2.96, 2.76, 36.06], [1.64, 0.87, 35.49], [4.48, 0.88, 35.08], [1.06, 2.75, 34.27], [3.89, 2.77, 33.91], [2.58, 0.88, 33.31], [0.03, 0.87, 32.64], [1.33, 2.77, 32.04], [3.62, 2.77, 31.69], [1.88, 0.89, 30.85], [4.17, 0.89, 30.5], [0.38, 2.78, 29.89], [2.94, 2.76, 29.27], [1.65, 0.88, 28.61], [4.51, 0.94, 28.27], [1.1, 2.77, 27.42], [3.92, 2.81, 27.1], [2.71, 0.96, 26.55], [0.04, 4.65, 39.25], [1.25, 6.54, 38.89], [3.59, 6.54, 38.51], [1.97, 4.65, 37.75], [4.15, 4.65, 37.29], [0.41, 6.54, 36.68], [2.96, 6.54, 36.06], [1.64, 4.65, 35.49], [4.48, 4.65, 35.08], [1.06, 6.53, 34.27], [3.89, 6.55, 33.91], [2.58, 4.66, 33.31], [0.03, 4.65, 32.64], [1.33, 6.55, 32.04], [3.62, 6.55, 31.7], [1.89, 4.65, 30.86], [4.17, 4.66, 30.51], [0.36, 6.55, 29.87], [2.9, 6.55, 29.33], [1.61, 4.65, 28.64], [4.48, 4.67, 28.28], [1.05, 6.55, 27.41], [3.81, 6.61, 27.26], [2.63, 4.68, 26.62]], "largest_force_eV_per_A": 0.074}, "notes_on_the_results": {"warnings": ["MnTiO₃'s bare levels, and so the dipole, are those of its partly filled plane, and may be far from a real surface's. So may the line-up, where the crystals hardly bond."]}, "run_times": ["structure search with the learned potential PET-MAD and D3 (118 atoms): 387 s on 16 vCPUs (AMD EPYC).", "r²SCAN+rVV10 potentials and edges of a bulk crystal in our DFT code (10 atoms): 14 s on 16 vCPUs (AMD EPYC).", "HSE06 band edges of a bulk crystal in our DFT code (10 atoms): 20 s on 16 vCPUs (AMD EPYC).", "r²SCAN+rVV10 relaxation of a slab in our DFT code, 7 runs (48 to 118 atoms): 58 to 2,441 s each on 16 vCPUs (Intel Xeon).", "r²SCAN+rVV10 single point of a slab in our DFT code, 7 runs (48 to 118 atoms): 40 to 1,015 s each on 16 vCPUs (AMD EPYC, Intel Xeon)."]}